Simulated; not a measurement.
{"formula": "La3Y13O24", "space_group": "C2", "property": "dielectric response", "method": {"name": "r²SCAN perturbation theory, at 0 K", "program": "dft", "known_error": "In our tests against measurements, in r²SCAN, electronic permittivities of main-group and closed-shell compounds were typically 4% too high (65 crystals), and static ones under 20 were 4% off (85, mostly measured at room temperature)."}, "notes": ["The indices and the reflectance, at normal incidence, hold well below the gap and above the vibrations, and the polarisability is by Clausius and Mossotti's relation. A single permittivity is a mean over directions, and the single index and the reflectance follow from the mean electronic permittivity. The principal indices are listed lowest first, and the birefringence is their spread.", "Tensors have x along a and y in the plane of a and b, and a Born tensor is that of the atom at its site's listed position, with a row for each direction of the field. An element's sites are numbered in the structure's order.", "The listed frequencies are harmonic, at Γ and transverse, with each degenerate set given once. Stability away from Γ wasn't calculated.", "The static permittivity is for a cell that keeps its shape, so it leaves out any part from a piezoelectric strain.", "The remaining notes are on the crystal's structure and ground state.", "The gap in r²SCAN is typically 20 to 30% too narrow, by our tests."], "structure": {"cell": {"a": 15.157, "b": 10.759, "c": 10.746, "beta": 134.78}, "sites": [["La", "2a", 0, 0, 0], ["La", "4c", 0.2199, 0.5264, 0.9707], ["Y", "2a", 0, 0.4899, 0], ["Y", "2b", 0, 0.0599, 0.5], ["Y", "2b", 0, 0.5624, 0.5], ["Y", "4c", 0.0048, 0.7742, 0.2538], ["Y", "4c", 0.0065, 0.2806, 0.2618], ["Y", "4c", 0.2191, 0.0282, 0.4716], ["Y", "4c", 0.2476, 0.7792, 0.7123], ["Y", "4c", 0.2492, 0.2751, 0.7792], ["O", "4c", 0.0971, 0.406, 0.7005], ["O", "4c", 0.0968, 0.6467, 0.9926], ["O", "4c", 0.098, 0.9076, 0.4873], ["O", "4c", 0.1056, 0.153, 0.2232], ["O", "4c", 0.1229, 0.1422, 0.771], ["O", "4c", 0.1275, 0.9043, 0.9759], ["O", "4c", 0.1298, 0.636, 0.478], ["O", "4c", 0.131, 0.4204, 0.2822], ["O", "4c", 0.1329, 0.3649, 0.0162], ["O", "4c", 0.134, 0.6855, 0.7497], ["O", "4c", 0.1421, 0.1761, 0.5242], ["O", "4c", 0.1487, 0.8749, 0.2736]], "relaxed_in": "r²SCAN", "starting_structure": "a guess, made by putting other elements into another crystal's structure, and relaxing or resizing it with learned potentials"}, "values": {"static_permittivity": 13.8, "electronic_permittivity": 3.82, "ionic_permittivity": 9.95, "refractive_index": 1.95, "principal_refractive_indices": [1.951, 1.953, 1.956], "birefringence": 0.005, "reflectance_below_the_gap": 0.104, "electronic_polarisability_Å3_per_formula_unit": 71.9, "static_permittivity_tensor": [[13.7, 0, 0.1], [0, 13.8, 0], [0.1, 0, 13.8]], "electronic_permittivity_tensor": [[3.82, 0, 0], [0, 3.81, 0], [0, 0, 3.82]], "born_charges_e": [{"site": "La1", "mean": 3.98, "tensor": [[3.66, 0, -0.2], [0, 3.9, 0], [-0.14, 0, 4.37]]}, {"site": "La2", "mean": 3.95, "tensor": [[3.86, -0.4, 0.04], [-0.37, 4.17, 0.34], [0.03, 0.3, 3.81]]}, {"site": "Y1", "mean": 3.61, "tensor": [[4.05, 0, -0.12], [0, 3.45, 0], [-0.17, 0, 3.34]]}, {"site": "Y2", "mean": 3.62, "tensor": [[4.02, 0, -0.14], [0, 3.47, 0], [-0.19, 0, 3.37]]}, {"site": "Y3", "mean": 3.61, "tensor": [[3.32, 0, -0.18], [0, 3.47, 0], [-0.13, 0, 4.05]]}, {"site": "Y4", "mean": 3.77, "tensor": [[3.33, 0.65, 0.04], [0.63, 3.75, -0.06], [-0.02, -0.1, 4.23]]}, {"site": "Y5", "mean": 3.79, "tensor": [[4.26, 0.05, -0.02], [-0.04, 3.76, -0.66], [0.02, -0.63, 3.36]]}, {"site": "Y6", "mean": 3.62, "tensor": [[3.49, 0.22, -0.04], [0.24, 3.87, -0.27], [-0.05, -0.25, 3.5]]}, {"site": "Y7", "mean": 3.62, "tensor": [[3.72, 0.27, 0.22], [0.23, 3.44, 0.25], [0.26, 0.23, 3.69]]}, {"site": "Y8", "mean": 3.64, "tensor": [[3.64, 0.29, 0.16], [0.23, 3.58, 0.25], [0.15, 0.29, 3.69]]}, {"site": "O1", "mean": -2.48, "tensor": [[-2.26, 0.03, 0.01], [0.03, -2.71, 0.15], [-0.05, 0.27, -2.47]]}, {"site": "O2", "mean": -2.48, "tensor": [[-2.5, -0.23, -0.03], [-0.14, -2.72, -0.05], [0.02, -0.04, -2.21]]}, {"site": "O3", "mean": -2.43, "tensor": [[-2.33, 0.32, -0.06], [0.24, -2.67, 0.02], [-0.01, -0.02, -2.28]]}, {"site": "O4", "mean": -2.52, "tensor": [[-2.34, 0.02, -0.01], [-0.01, -2.79, -0.37], [-0.06, -0.4, -2.43]]}, {"site": "O5", "mean": -2.51, "tensor": [[-2.34, 0.18, -0.21], [0.17, -2.34, 0.26], [-0.19, 0.18, -2.85]]}, {"site": "O6", "mean": -2.59, "tensor": [[-2.98, -0.12, -0.19], [-0.18, -2.44, -0.21], [-0.21, -0.2, -2.36]]}, {"site": "O7", "mean": -2.44, "tensor": [[-2.71, 0.13, -0.19], [0.22, -2.28, 0.17], [-0.13, 0.11, -2.34]]}, {"site": "O8", "mean": -2.45, "tensor": [[-2.32, -0.09, -0.15], [-0.14, -2.28, -0.23], [-0.2, -0.16, -2.75]]}, {"site": "O9", "mean": -2.48, "tensor": [[-2.33, -0.1, 0.14], [-0.15, -2.36, 0.15], [0.21, 0.14, -2.74]]}, {"site": "O10", "mean": -2.48, "tensor": [[-2.75, -0.16, 0.23], [-0.15, -2.37, 0.15], [0.14, 0.12, -2.34]]}, {"site": "O11", "mean": -2.46, "tensor": [[-2.28, 0.09, 0.15], [0.15, -2.38, -0.22], [0.24, -0.18, -2.72]]}, {"site": "O12", "mean": -2.47, "tensor": [[-2.69, 0.19, 0.23], [0.2, -2.39, -0.13], [0.16, -0.05, -2.34]]}], "infrared_active_frequencies_cm-1": [91, 102, 104, 110, 111, 112, 118, 119, 122, 126, 128, 129, 138, 146, 147, 149, 154, 154, 161, 162, 165, 167, 170, 174, 176, 177, 184, 186, 186, 190, 209, 213, 215, 218, 220, 224, 227, 228, 229, 231, 233, 235, 269, 270, 278, 280, 280, 283, 289, 293, 295, 296, 299, 300, 302, 303, 307, 308, 308, 312, 313, 314, 315, 325, 328, 329, 330, 331, 331, 335, 337, 341, 344, 344, 347, 352, 356, 359, 361, 361, 364, 371, 376, 382, 384, 391, 391, 394, 399, 413, 414, 416, 420, 424, 427, 430, 436, 441, 451, 457, 462, 465, 501, 508, 516, 520, 542, 543, 546, 547, 551, 558, 568, 573, 575, 577, 582], "permittivity_that_each_adds": [0.0, 0.01, 0.0, 0.0, 0.0, 0.02, 0.0, 0.02, 0.0, 0.0, 0.01, 0.0, 0.08, 0.01, 0.02, 0.01, 0.0, 0.0, 0.02, 0.0, 0.01, 0.02, 0.02, 0.01, 0.02, 0.01, 0.01, 0.01, 0.0, 0.0, 0.08, 0.03, 0.09, 0.02, 0.08, 0.0, 0.01, 0.01, 0.0, 0.01, 0.02, 0.03, 0.59, 0.9, 0.37, 0.1, 0.11, 0.33, 0.65, 0.5, 0.13, 0.69, 0.2, 0.09, 0.04, 0.05, 0.05, 0.49, 0.02, 0.03, 0.05, 0.0, 0.58, 0.25, 0.05, 0.0, 0.24, 0.0, 0.02, 0.16, 0.41, 0.07, 0.84, 0.72, 0.02, 0.04, 0.15, 0.0, 0.04, 0.0, 0.01, 0.01, 0.01, 0.0, 0.01, 0.0, 0.04, 0.02, 0.01, 0.0, 0.0, 0.0, 0.0, 0.0, 0.01, 0.01, 0.0, 0.02, 0.0, 0.0, 0.0, 0.01, 0.0, 0.0, 0.0, 0.0, 0.02, 0.03, 0.03, 0.0, 0.0, 0.0, 0.0, 0.0, 0.0, 0.0, 0.0], "other_optical_frequencies_cm-1": [], "highest_polar_longitudinal_frequency_cm-1": 608}, "ground_state": {"method": "r²SCAN", "program": "dft", "energy_above_hull_meV_per_atom": 17, "magnetic_order": "none"}, "notes_on_the_results": {"notes": ["Of the 9.95 that the ions add to the mean permittivity, 0.90 comes from the vibration at 270 cm⁻¹ (kinetic energy 78% O and 20% Y) and 0.84 from that at 344 cm⁻¹ (89% O and 10% Y). The lowest vibration that adds 0.1 or more is at 269 cm⁻¹ (83% O and 16% Y), and adds 0.59. The polar vibrations' mean frequency, weighted by what each adds and taken over inverse squares, is 290 cm⁻¹. That leaves out those under 138 cm⁻¹, which together add only 0.08.", "The lowest optical vibration's kinetic energy is 66% La and 27% Y, and the highest one's 96% O."]}, "run_times": {"this_property": ["r²SCAN DFPT Γ-point phonons, permittivity and Born charges with their ground state (40 atoms, 24 k-points, further k-points of its own for the field's response): 4.1 min on 16 vCPUs (AMD EPYC)."]}}